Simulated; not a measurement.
{"property": "how strain changes a point defect's energies", "host": "hexagonal La2O3", "formula": "La2O3", "defect": "N on a site of O paired with a vacancy of La", "symbol": "N_O–v_La", "method": "Plane-wave PAW DFT, in a supercell of 120 sites with one k-point away from Γ, Gaussian smearing of 0.01 eV and no symmetry, at 0 K and without vibrations, dispersion or spin–orbit coupling. Each charge starts from its own lowest site, structure and spin, which a search of many sites, rebonded shapes and random moves had found in r²SCAN and HSE06, without strain and with an older build. HSE06 relaxed the atoms to 0.005 eV/Å without strain, and to 0.01 at each strain of the series. DD-r²SCAN and r²SCAN each moved the atoms again, without strain. Each method has its own lattice and elastic constants, and its cutoff's middle is 510 eV in HSE06, 570 eV in DD-r²SCAN and 570 eV in r²SCAN. DD-r²SCAN is a dielectric-dependent global hybrid on r²SCAN, whose 22.5% of exact exchange is the inverse of r²SCAN's optical permittivity. Each relaxed cell was searched for lower electronic states, with an open shell's net spin held. A strained one starts from the unstrained structure and magnetic order, so another form may come lower under strain. Dipoles come from the stress less the perfect supercell's, averaged over the defect's own symmetry. Charged formation energies have Kumagai and Oba's correction, with r²SCAN's static permittivity and its slope in the strain. Their dipoles take the band edge's own slope, in place of the program's estimated offset.", "known_error": "Against measurements, and as a share of their mean size, HSE06 missed the volumes of 12 dopants in Si, Ge, GaAs and diamond by 20% on average, the pressure shifts of 16 levels in Si, Ge, GaAs and InP by 19%, and the traceless dipoles of 6 defects in Si and diamond by 26%, with every clear sign right. Most of those levels' shifts are largely the band's own. No other host was checked, and so no oxide or nitride.", "definitions": "Strain and stress are positive in tension. The conventional cell's a lies along x and its b in the plane of x and y, and tensors are listed as xx, yy, zz, yz, xz and xy. The elastic dipole is minus the formation energy's slope in the strain, with the atoms' chemical potentials fixed. The relaxation volume is that energy's slope in the pressure, where 1 Å³ is 6.24 meV/GPa. It's the crystal's change of volume at a fixed number of sites. An atom's listed neighbours are only its nearest, and may leave out bonds that are over about a tenth longer. So these volumes and the series leave out the new site that a vacancy's atom may take elsewhere, which its formation volume and enthalpy would include. A charged defect's values depend on where its electrons go, and have the Fermi level tied to the valence band's top unless they name the conduction band. Where a strain splits either edge, dipoles and slopes take its mean, while the series takes the highest valence state and the lowest conduction one. In this host two valleys of the valence band's top are nearly level, so its slope is a blend of theirs. Under biaxial strain the crystal is a film on the named plane with a free face, and under uniaxial stress a bar along the named direction with free sides, both by linear elasticity. Planes or directions that are alike in HSE06 are listed apart where another method tells them apart. They may be alike only by chance. Otherwise that method's state has less symmetry, or a slight distortion was averaged away in HSE06, and then which of them is singled out is arbitrary. Slopes are for the printed orientation under each equivalent plane or direction. The series takes at each sign the one that lowers the energy most, as if the defect could turn. Each charge is oriented and turned by itself, so the difference of two charges' printed slopes needn't be a level's. The values hold only for the printed form and its copies under the host's symmetry. Any form on an unlike site or along an unlike bond wasn't strained, though it can lie close in energy and have slopes of the other sign.", "notes": ["By the search it can also take the charge -4, -3, 0 and +4, at which it wasn't strained.", "All the methods share a supercell and k-point that needn't have the host's symmetry. Where an unpaired electron has nearly equal orbitals to choose from, that can pick one or turn the dipole."], "host_crystal": {"space_group": "P-3m1", "a_b_c_Å": {"HSE06": [3.919, 3.919, 6.139], "DD-r²SCAN": [3.923, 3.923, 6.111], "r²SCAN": [3.935, 3.935, 6.127]}, "volume_per_atom_Å3": {"HSE06": 16.33, "DD-r²SCAN": 16.29, "r²SCAN": 16.43}, "bulk_modulus_GPa": {"HSE06": 117, "DD-r²SCAN": 121, "r²SCAN": 116}, "elastic_constants_in_HSE06_GPa": {"C11": 215, "C12": 127, "C13": 83, "C14": 35, "C24": -35, "C33": 138, "C44": 63, "C56": 35, "C66": 44}, "band_gap_eV": {"HSE06": 5.28, "DD-r²SCAN": 6.05, "r²SCAN": 4.23}, "gap_under_pressure_meV_per_GPa": {"HSE06": 5.2, "DD-r²SCAN": 3.0, "r²SCAN": 1.8}, "dipole_to_add_per_unit_charge_for_the_conduction_band_in_HSE06_eV": [3.6, 3.6, -1.3, 0.0, 0.0, 0.0]}, "states": [{"charge": 2, "net_spin_μB": 0, "structure_in_HSE06": {"point_group_within_0.1_Å": "1", "in_words": "One N has 2 O at 1.23 to 1.26 Å, and lies 1.16 Å from a site of La, which in the perfect crystal has 7 neighbours at a mean 2.53 Å. A site of O, which in the perfect crystal has 4 neighbours at a mean 2.38 Å, is empty, with 1 N at 2.10 Å, 2 La at 2.48 to 2.50 Å and 1 La at 2.83 Å from its middle. The host's other largest moves are O by 0.72 Å, O by 0.52 Å, O by 0.46 Å and La by 0.40 Å.", "nearest_atoms_Å": ["N 0.35 -0.98 0.11", "O 1.03 -1.98 -0.15", "O -0.24 -1.05 1.22", "La 1.73 2.09 -0.88", "La -2.44 2.13 -0.86", "O -0.36 2.86 -2.05", "La -0.37 1.10 2.72"]}, "Bader_charges_and_volumes_in_HSE06": "N +0.57 e and 12.4 Å³; the perfect host's La +2.13 e and 18.6 Å³; the perfect host's O -1.42 e and 14.8 Å³", "elastic_dipole_eV": {"HSE06": [3.2, 3.5, 8.8, -0.3, -0.4, -0.4], "DD-r²SCAN": [0.7, 0.9, 7.8, -0.4, -0.5, -0.3], "r²SCAN": [-0.4, -0.2, 8.5, -0.4, -0.6, -0.3]}, "relaxation_volume_Å3": {"HSE06": 9.2, "DD-r²SCAN": 6.9, "r²SCAN": 7.3}, "relaxation_volume_with_the_Fermi_level_at_the_conduction_band_Å3": {"HSE06": 10.9, "DD-r²SCAN": 7.9, "r²SCAN": 7.8}, "slopes_of_the_formation_energy": {"meV_per_%_of_biaxial_strain": {"(0 0 1)": {"HSE06": 39, "DD-r²SCAN": 82, "r²SCAN": 114}}, "meV_per_%_of_strain_under_uniaxial_stress": {"[1 0 0]": {"HSE06": 6, "DD-r²SCAN": 14, "r²SCAN": 20}, "[1 1 0]": {"HSE06": 9, "DD-r²SCAN": 17, "r²SCAN": 23}, "[0 1 0]": {"HSE06": 5, "DD-r²SCAN": 16, "r²SCAN": 23}}}}, {"charge": 1, "net_spin_μB": 1, "structure_in_HSE06": {"point_group_within_0.04_Å": "1", "in_words": "One N lies between the sites, with 2 O at 1.34 to 1.37 Å and 1 La at 2.96 Å. A site of La, which in the perfect crystal has 7 neighbours at a mean 2.53 Å, is empty, with 1 O at 1.95 Å, 1 O at 2.15 Å, 1 O at 2.58 Å and 3 O at 3.05 to 3.08 Å from its middle. A site of O, which in the perfect crystal has 4 neighbours at a mean 2.38 Å, is empty, with 2 La at 2.45 to 2.50 Å and 1 La at 2.74 Å from its middle. The host's other largest moves are O by 0.49 Å, O by 0.49 Å, O by 0.39 Å and O by 0.36 Å. The largest moments, in μB, are 0.58 on N, 0.18 on O and 0.15 on O.", "nearest_atoms_Å": ["N 0.56 -0.58 0.44", "O 1.29 -1.70 0.22", "O -0.14 -0.75 1.60", "La 1.79 2.50 -0.63", "La -2.37 2.56 -0.66", "O -2.43 -2.08 0.16", "O -0.28 3.27 -1.82", "La -0.27 1.46 2.85", "La 1.74 -2.01 2.76", "O -2.50 0.53 -2.13", "O -0.24 -3.45 -2.14", "O 2.03 0.46 -2.12"]}, "Bader_charges_and_volumes_in_HSE06": "N +0.20 e and 14.5 Å³", "elastic_dipole_eV": {"HSE06": [0.5, -0.5, 5.5, -0.2, 1.9, 1.1], "DD-r²SCAN": [-1.7, -2.8, 4.5, -0.3, 1.9, 1.1], "r²SCAN": [-2.1, -3.2, 4.7, -0.2, 1.8, 1.1]}, "relaxation_volume_Å3": {"HSE06": 4.6, "DD-r²SCAN": 2.7, "r²SCAN": 2.8}, "relaxation_volume_with_the_Fermi_level_at_the_conduction_band_Å3": {"HSE06": 5.5, "DD-r²SCAN": 3.2, "r²SCAN": 3.1}, "slopes_of_the_formation_energy": {"meV_per_%_of_biaxial_strain": {"(0 0 1)": {"HSE06": 66, "DD-r²SCAN": 102, "r²SCAN": 113}}, "meV_per_%_of_strain_under_uniaxial_stress": {"[1 0 0]": {"HSE06": 2, "DD-r²SCAN": 8, "r²SCAN": 11}, "[1 1 0]": {"HSE06": 16, "DD-r²SCAN": 23, "r²SCAN": 24}, "[0 1 0]": {"HSE06": 17, "DD-r²SCAN": 28, "r²SCAN": 30}}}}], "levels": [{"transition": "(+2/+1)", "above_the_valence_band_eV": {"HSE06": 2.39, "DD-r²SCAN": 2.64, "r²SCAN": 1.59}, "growth_of_its_distance_from_the_valence_band_meV_per_GPa": {"HSE06": -29, "DD-r²SCAN": -27, "r²SCAN": -28}, "growth_of_its_distance_from_the_conduction_band_meV_per_GPa": {"HSE06": 34, "DD-r²SCAN": 30, "r²SCAN": 30}}], "agreement_of_the_methods": "Each of the defect's volumes and slopes has 3 methods. Of the 14 that aren't close to zero, they agree on every sign, and their range is a median 43% of the largest size. They agree on the order of the charges' volumes. With r²SCAN in a supercell of 240 sites with its own shape and k-point, the relaxation volume of the charge +2 is 7.6 Å³ against 7.3, which differs by 2% of the host's volume per atom. Its dipole's components change by up to 0.4 eV and its principal values by 0.4, of at most 8.5. With r²SCAN in a supercell of 240 sites with its own shape and k-point, the relaxation volume of the charge +1 is 3.0 Å³ against 2.8, which differs by 1% of the host's volume per atom. Its dipole's components change by up to 0.4 eV and its principal values by 0.3, of at most 5.1.", "series_in_HSE06": {"hydrostatic_pressure": {"volume_change_%": [-1.5, 0.0, 1.5], "pressure_GPa": [1.81, 0.0, -1.7], "band_gap_eV": [5.284, 5.28, 5.272], "charge_+2": {"change_in_formation_energy_meV": [90, 0, -123], "the_same_at_the_conduction_band_meV": [99, 0, -138], "mean_distance_from_N_to_its_2_nearest_O_Å": [1.246, 1.246, 1.246]}, "charge_+1": {"change_in_formation_energy_meV": [38, 0, -69], "the_same_at_the_conduction_band_meV": [42, 0, -77], "mean_distance_from_N_to_its_2_nearest_O_Å": [1.355, 1.356, 1.357], "mean_distance_from_an_empty_site_of_La_to_its_neighbours_less_any_that_has_left_its_site_Å": [2.612, 2.646, 2.682]}, "(+2/+1)_above_the_valence_band_eV": [2.342, 2.394, 2.448]}, "biaxial_strain_on_(0 0 1)": {"strain_%": [-2.0, -1.0, 0.0, 1.0, 2.0], "stress_GPa": [-5.24, -2.52, 0.0, 2.3, 4.39], "volume_change_per_unit_strain": 0.79, "band_gap_eV": [5.377, 5.353, 5.28, 5.163, 5.05], "rise_of_the_valence_top_beyond_its_mean_slope_meV": [62, 15, 0, 29, 56], "charge_+2": {"change_in_formation_energy_meV": [-96, -42, 0, 58, 39], "the_same_at_the_conduction_band_meV": [99, 105, 0, -175, -420], "mean_distance_from_N_to_its_2_nearest_O_Å": [1.244, 1.245, 1.246, 1.246, 1.247]}, "charge_+1": {"change_in_formation_energy_meV": [-210, -85, 0, 60, 44], "the_same_at_the_conduction_band_meV": [-113, -12, 0, -56, -185], "mean_distance_from_N_to_its_2_nearest_O_Å": [1.352, 1.354, 1.356, 1.357, 1.357], "mean_distance_from_an_empty_site_of_La_to_its_neighbours_less_any_that_has_left_its_site_Å": [2.6, 2.623, 2.646, 2.669, 2.692]}, "(+2/+1)_above_the_valence_band_eV": [2.28, 2.351, 2.394, 2.396, 2.4]}, "uniaxial_stress_along_[1 0 0]_unless_another_is_named": {"strain_%": [-1.0, 0.0, 1.0], "stress_GPa": [-0.83, 0.0, 0.81], "volume_change_per_unit_strain": 0.13, "band_gap_eV": [5.257, 5.28, 5.249], "rise_of_the_valence_top_beyond_its_mean_slope_meV": [35, 0, 14], "charge_+2": {"direction": ["[1 1 0]", null, "[0 1 0]"], "change_in_formation_energy_meV": [54, 0, 23], "the_same_at_the_conduction_band_meV": [9, 0, -38], "mean_distance_from_N_to_its_2_nearest_O_Å": [1.246, 1.246, 1.246]}, "charge_+1": {"direction": ["[0 1 0]", null, "[1 0 0]"], "change_in_formation_energy_meV": [12, 0, 8], "the_same_at_the_conduction_band_meV": [-10, 0, -23], "mean_distance_from_N_to_its_2_nearest_O_Å": [1.355, 1.356, 1.356], "mean_distance_from_an_empty_site_of_La_to_its_neighbours_less_any_that_has_left_its_site_Å": [2.639, 2.646, 2.651]}, "(+2/+1)_above_the_valence_band_eV": [2.353, 2.394, 2.379]}}, "run_times": ["HSE06 relaxation and search for lower states of the perfect supercell, in the DFT code (120 atoms): 48 s on one H200.", "HSE06 relaxation and search for lower states, in the DFT code, 2 runs (119 atoms): 31 to 33 s each on one H200.", "HSE06 relaxations and searches for lower states under strain of the perfect supercell, in the DFT code, 5 runs (120 atoms): 47 to 87 s each on one H200.", "HSE06 relaxations and searches for lower states under strain, in the DFT code, 2 runs (119 atoms): 178 s each on one H200.", "DD-r²SCAN relaxation and search for lower states of the perfect supercell, in the DFT code (120 atoms): 39 s on one H200.", "DD-r²SCAN relaxation and search for lower states, in the DFT code, 2 runs (119 atoms): 41 to 47 s each on one H200.", "r²SCAN relaxation and search for lower states of the perfect supercell, in the DFT code (120 atoms): 177 s on 8 vCPUs (AMD EPYC).", "r²SCAN relaxation and search for lower states, in the DFT code, 2 runs (119 atoms): 336 to 586 s each on 8 vCPUs (Intel Xeon).", "r²SCAN relaxation and search for lower states of the perfect supercell, in the DFT code (240 atoms): 481 s on 16 vCPUs (AMD EPYC).", "r²SCAN relaxation and search for lower states, in the DFT code, 2 runs (239 atoms): 787 to 819 s each on 16 vCPUs (AMD EPYC, Intel Xeon)."]}